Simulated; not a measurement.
{"formula": "Mo2AlSi3", "space_group": "P1", "property": "Bader charges", "method": {"name": "r²SCAN, with Bader's analysis of the density", "program": "our DFT code", "known_error": "In our tests on over 100 crystals, our DFT code's and VASP's mean charges of an element differed by 0.01 e in the median, and by about 0.3 e at most, in perchlorates, where our DFT code's match a calculation with all the electrons."}, "notes": ["Sites are numbered by element in the order of the structure's list, and are given only where an element's atoms differ by 0.05 e or more.", "A Bader charge is not an oxidation state: in a salt it's usually smaller, and in an alloy it also counts how the atoms share the space.", "Our own script averages the atoms' charges, and gives any maximum of the density on a bond between two like atoms of a non-metal or metalloid to those atoms.", "Electrons between the atoms, as in an electride, count as an atom's unless the density has a maximum there."], "structure": {"cell": {"a": 4.665, "b": 4.674, "c": 13.067, "alpha": 90.03, "beta": 90.16, "gamma": 119.89}, "sites": [["Mo", "1a", 0, 0, 0], ["Mo", "1a", 0.0012, 0.0063, 0.5061], ["Mo", "1a", 0.4963, 0.4967, 0.8423], ["Mo", "1a", 0.4989, 0.4986, 0.3431], ["Mo", "1a", 0.9958, 0.502, 0.6728], ["Mo", "1a", 0.9958, 0.4979, 0.1662], ["Al", "1a", 0.1732, 0.8373, 0.336], ["Al", "1a", 0.6589, 0.8382, 0.6727], ["Al", "1a", 0.6612, 0.8374, 0.1736], ["Si", "1a", 0.1755, 0.8392, 0.836], ["Si", "1a", 0.3317, 0.1687, 0.1714], ["Si", "1a", 0.3339, 0.1709, 0.6714], ["Si", "1a", 0.3375, 0.6812, 0.0045], ["Si", "1a", 0.3367, 0.6828, 0.5052], ["Si", "1a", 0.656, 0.3193, 0.0066], ["Si", "1a", 0.6615, 0.3246, 0.5056], ["Si", "1a", 0.8203, 0.1656, 0.839], ["Si", "1a", 0.8296, 0.1698, 0.339]], "relaxed_in": "r²SCAN", "starting_structure": "a guess, made by putting other elements into another crystal's structure, and relaxing or resizing it with learned potentials"}, "values": {"mean_charges_e": {"Mo": -0.26, "Al": 1.8, "Si": -0.43}, "charges_of_unlike_sites_e": {"Mo1": 0.09, "Mo2": -0.22, "Mo3": 0.04, "Mo4": -0.57, "Mo5": -0.31, "Mo6": -0.61, "Si1": -0.17, "Si2": -0.73, "Si3": -0.47, "Si4": -0.38, "Si5": -0.63, "Si6": -0.15, "Si7": -0.18, "Si8": -0.4, "Si9": -0.72}, "mean_basin_volumes_Å3": {"Mo": 16.5, "Al": 6.0, "Si": 14.4}}, "ground_state": {"method": "r²SCAN", "program": "our DFT code", "energy_above_hull_meV_per_atom": 0, "magnetic_order": "none"}, "run_times": {"this_property": ["Our DFT code, r²SCAN single point with Bader charges (18 atoms, 396 k-points): 52 s on 16 vCPUs (AMD EPYC)."]}}